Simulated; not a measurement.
{"formula": "SrRh6Sn3Si", "space_group": "P-6m2", "property": "Bader charges", "method": {"name": "r²SCAN, with Bader's analysis of the density", "program": "our DFT code", "known_error": "In our tests on over 100 crystals, our DFT code's and VASP's mean charges of an element differed by 0.01 e in the median, and by about 0.3 e at most, in perchlorates, where our DFT code's match a calculation with all the electrons."}, "notes": ["Sites are numbered by element in the order of the structure's list, and are given only where an element's atoms differ by 0.05 e or more.", "A Bader charge is not an oxidation state: in a salt it's usually smaller, and in an alloy it also counts how the atoms share the space.", "Our own script averages the atoms' charges, and gives any maximum of the density on a bond between two like atoms of a non-metal or metalloid to those atoms.", "Electrons between the atoms, as in an electride, count as an atom's unless the density has a maximum there.", "The values leave out spin–orbit coupling."], "values": {"mean_charges_e": {"Sr": 1.35, "Rh": -0.56, "Sn": 0.37, "Si": 0.92}, "charges_of_unlike_sites_e": {"Rh1": -0.59, "Rh2": -0.53}, "mean_basin_volumes_Å3": {"Sr": 17.4, "Rh": 18.2, "Sn": 18.5, "Si": 9.8}}, "structure": {"cell": {"a": 7.486, "c": 3.955}, "sites": [["Sr", "1a", 0, 0, 0], ["Rh", "3j", 0.5208, 0.4792, 0], ["Rh", "3k", 0.2118, 0.7882, 0.5], ["Sn", "3k", 0.8037, 0.1963, 0.5], ["Si", "1c", "1/3", "2/3", 0]], "relaxed_in": "r²SCAN", "starting_structure": "a guess, made by putting other elements into another crystal's structure, and relaxing or resizing it with learned potentials"}, "ground_state": {"method": "r²SCAN", "program": "our DFT code", "energy_above_hull_meV_per_atom": 0, "magnetic_order": "none"}, "run_times": {"this_property": ["Our DFT code, r²SCAN single point with Bader charges (11 atoms, 637 k-points): 60 s on 4 vCPUs (AMD EPYC)."]}}